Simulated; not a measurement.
{"formula": "AuCr2Te4", "space_group": "Fd-3m", "property": "orbital make-up of the electronic states", "method": {"name": "r²SCAN+rVV10, with Löwdin's projections of the states", "program": "our DFT code", "known_error": "In our tests on 61 crystals, our DFT code and VASP agreed within 0.05 eV on a centre and 1 point on a share nine times in ten, but another choice of orbitals often changes a share by 10 to 60% of itself, and typically moves a centre by 0.1 eV, or by 0.3 for an early metal's d and 0.7 for a metal's p."}, "notes": ["Our DFT code projects the states on free atoms' orbitals, made orthogonal by Löwdin's method, and our own script averages over energy, so counts and shares are approximate.", "A shell's centre is the mean energy of the middle 80% of its filled states, over all its element's atoms, and its marks are the means around their 10% and 90% points. Its count includes its share of the bonds, so a formally empty shell has one too.", "Energies are from the Fermi level, and states are counted down to −12 eV, or −17 for Cr 3d, Te 5s and Te 5p. A shell may have gaps between its marks, so its centre is a mean and needn't be a level. Weight in a distant band can pull a mark far out, and the centre too.", "Densities of states are of both spins, and are converged to about 5%, except beside narrow peaks and in dips. Those at the Fermi level are averaged over about 0.1 eV, so beside a steep edge they take in its tail.", "The rest of the states lies in shells that aren't named, such as most elements' outer s, or in no orbital, as between the atoms. Most metals' empty p shells aren't projected on, so their neighbours' counts and shares take in part of that weight.", "These states are calculated without spin–orbit coupling, which would split Au 5d and Te 5p.", "The remaining notes are on the crystal's structure and ground state.", "r²SCAN+rVV10 can give a metal moments that are too large, or that the real one lacks, and can choose the wrong order."], "structure": {"origin_choice": 2, "cell": {"a": 11.365}, "sites": [["Au", "8a", 0.125, 0.125, 0.125], ["Cr", "16d", 0.5, 0.5, 0.5], ["Te", "32e", 0.261, 0.261, 0.261]], "relaxed_in": "r²SCAN+rVV10", "starting_structure": "a guess, made by putting other elements into another crystal's structure, and relaxing or resizing it with learned potentials"}, "values": {"filled_shells": {"Au 5d": {"electrons_per_atom": 9.7, "centre_eV": -4.2, "lower_mark_eV": -5.2, "upper_mark_eV": -1.9}, "Cr 3d": {"electrons_per_atom": 4.9, "centre_eV": -2.05, "lower_mark_eV": -4.1, "upper_mark_eV": -1.0}, "Te 5s": {"electrons_per_atom": 1.8, "centre_eV": -11.32, "lower_mark_eV": -12.2, "upper_mark_eV": -8.2}, "Te 5p": {"electrons_per_atom": 4.4, "centre_eV": -2.88, "lower_mark_eV": -5.3, "upper_mark_eV": -0.8}}, "states_at_the_fermi_level_per_eV_per_atom": 0.34, "mean_states_per_eV_per_atom_in_ranges_from_the_fermi_level": {"−1.5 to 0 eV": 0.74, "−0.3 to 0 eV": 0.32, "0 to 0.3 eV": 0.27, "0 to 1.5 eV": 0.24}, "shares_at_the_fermi_level_percent": {"Te 5p": 71, "Cr 3d": 15, "Au 5d": 8, "Te 5s": 1, "the rest": 6}, "states_at_the_fermi_level_per_eV_per_atom_of_its_element": {"Au 5d": 0.18, "Cr 3d": 0.18, "Te 5s": 0.005, "Te 5p": 0.42}}, "ground_state": {"method": "r²SCAN+rVV10", "program": "our DFT code", "energy_above_hull_meV_per_atom": 0, "magnetic_order": "ferromagnetic"}, "notes_on_the_results": {"notes": ["Within 1.5 eV of the Fermi level the density of states, per eV and atom and averaged over about 0.1 eV, is highest (1.66) at the lower end of that range. Within 1.5 eV of the Fermi level it is lowest (0.088) at +0.70 eV."]}, "run_times": {"this_property": ["Our DFT code, r²SCAN+rVV10 single point with density of states (14 atoms, 6×6×6 k-mesh, 10×10×10 k-mesh for the density of states, spin-polarised): 54 s on 16 vCPUs (AMD EPYC)."]}}